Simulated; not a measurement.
{"reaction": "RuH2(PF3)3 + HCl → RuH3Cl(PF3)3", "what": "Oxidative addition in the gas: the metal inserts into the Cl–H bond of HCl.", "about": "One reaction of two uncharged molecules in the gas. The first is a precursor for atomic layer or chemical vapour deposition, a fragment of one or the product of its earlier exchanges, and the other a co-reactant, etchant, by-product or radical that it may meet. Such reactions run where doses overlap, and are only analogues of those on a surface. The reaction was listed by rule, so the same pair may react faster in another way, and its molecules may never have been made. Each is taken as a monomer, though some, such as BH3 and many of Al's, dimerise. Formulas show which atoms are joined, and no multiple bonds.", "method": {"program": "PySCF 2.15.1, in Gaussian basis sets with density fitting. Elements beyond Kr have scalar-relativistic core potentials, and lighter ones no relativity.", "search": "The learned potential OrbMol-v2 searched each molecule's shapes, conformers and spins. It sought the path from random guesses with the bonds half made, and by drawing the free molecules together, and followed each saddle down on both sides. Isomers of one complex are taken to interconvert freely.", "structures": "The lowest few forms of each molecule and the lowest path's saddles were relaxed in ωB97X-D3(BJ), in def2-TZVP with def2-SVP on C and H. So were that path's intermediates, and the reactants' complex and the deepest one where the potential binds them by over 34 kJ/mol, in one whole spin. That functional also gave the harmonic vibrations (by finite differences), the dipoles, the Mayer bond orders and the Hirshfeld charges, whose free atoms are spherical, spin-restricted Hartree–Fock ones."}, "no_result": "No minimum was found in which RuH3Cl(PF3)3 stays as it's written. In ωB97X-D3(BJ) the lowest of its 2 starts relaxed to a form in which a new H–H bond has formed. So no path was sought.", "run_times": ["search over shapes, conformers and spins, with the learned potential OrbMol-v2, 3 runs (2 to 17 atoms): 10 to 130 s each on 4 vCPUs (AMD EPYC, Intel Xeon).", "ωB97X-D3(BJ) relaxations and vibrations, and single points in four functionals, in PySCF, 2 runs (15 to 17 atoms): 1,503 to 2,512 s each on 32 vCPUs (AMD EPYC).", "ωB97X-D3(BJ) relaxations and vibrations, and single points in four functionals, in PySCF (2 atoms): 8 s on 4 vCPUs (AMD EPYC)."]}